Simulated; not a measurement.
{"formula": "Rb3P2Cl9", "space_group": "P-3m1", "property": "orbital make-up of the electronic states", "method": {"name": "r²SCAN+rVV10, with Löwdin's projections of the states", "program": "our DFT code", "known_error": "In our tests on 61 crystals, our DFT code and VASP agreed within 0.05 eV on a centre and 1 point on a share nine times in ten, but another choice of orbitals often changes a share by 10 to 60% of itself, and typically moves a centre by 0.1 eV, or by 0.3 for an early metal's d and 0.7 for a metal's p."}, "notes": ["Our DFT code projects the states on free atoms' orbitals, made orthogonal by Löwdin's method, and our own script averages over energy, so counts and shares are approximate.", "A shell's centre is the mean energy of the middle 80% of its filled states, over all its element's atoms, and its marks are the means around their 10% and 90% points. Its count includes its share of the bonds, so a formally empty shell has one too.", "Energies are from the valence-band top, and states are counted down to −17 eV. A shell may have gaps between its marks, so its centre is a mean and needn't be a level. Weight in a distant band can pull a mark far out, and the centre too.", "The shares of the highest filled and the lowest empty state are means over any states that are degenerate with them. Those within 0.3 eV can differ, since a flatter band nearby can outweigh that state.", "The rest of the states lies in shells that aren't named, such as most elements' outer s, or in no orbital, as between the atoms. Most metals' empty p shells aren't projected on, so their neighbours' counts and shares take in part of that weight.", "These states are calculated without spin–orbit coupling, which would split Rb 4p.", "The remaining notes are on the crystal's structure and ground state.", "The gap of a halide in r²SCAN+rVV10 is typically 25 to 35% too narrow, by our tests."], "structure": {"cell": {"a": 7.062, "c": 8.585}, "sites": [["Rb", "1a", 0, 0, 0], ["Rb", "2d", "1/3", "2/3", 0.3143], ["P", "2d", "1/3", "2/3", 0.8072], ["Cl", "3e", 0.5, 0, 0], ["Cl", "6i", 0.1799, 0.8201, 0.6671]], "relaxed_in": "r²SCAN+rVV10", "starting_structure": "a guess, made by putting other elements into a structure that a learned potential had relaxed, and scaling its cell"}, "values": {"filled_shells": {"Rb 4p": {"electrons_per_atom": 6.0, "centre_eV": -10.41, "lower_mark_eV": -10.5, "upper_mark_eV": -10.3}, "P 3p": {"electrons_per_atom": 2.3, "centre_eV": null, "lower_mark_eV": null, "upper_mark_eV": -3.4}, "Cl 3p": {"electrons_per_atom": 5.4, "centre_eV": -3.34, "lower_mark_eV": -5.8, "upper_mark_eV": -1.9}}, "shares_within_0.3_eV_of_the_valence_band_top_percent": {"Cl 3p": 67, "P 3p": 2, "the rest": 31}, "shares_within_0.3_eV_of_the_conduction_band_bottom_percent": {"P 3p": 58, "Cl 3p": 27, "the rest": 15}, "shares_of_the_highest_filled_state_percent": {"Cl 3p": 68, "the rest": 32}, "shares_of_the_lowest_empty_state_percent": {"P 3p": 60, "Cl 3p": 25, "the rest": 15}}, "ground_state": {"method": "r²SCAN+rVV10", "program": "our DFT code", "energy_above_hull_meV_per_atom": 7, "magnetic_order": "none"}, "notes_on_the_results": {"notes": ["Part of P 3p lies far down, among the s bands, which pull its lower mark down to −15.8 eV, and can pull its centre too, which comes out at −6.64 eV, so neither is given as a value.", "The highest energy at which Rb 4p holds most of the states is −10.24 eV, with no empty range between that and the next filled states."]}, "run_times": {"this_property": ["Our DFT code, r²SCAN+rVV10 single point with density of states (14 atoms, 48 k-points, 567-point k-mesh for the density of states): 11 s on 16 vCPUs (AMD EPYC)."]}}